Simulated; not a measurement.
{"series": "Adsorption of SiH2Cl2 on metals with adsorbed O", "what_changes": "the metal, with its usual cover of O", "about": "These values are gathered from the members' own records, and the series may have further members that aren't given here. A pair of members is compared in the methods that have both. The methods disagree on it if two put it in opposite orders, each by more than any stated margin, and it's otherwise too close to tell if one is within that margin. Signs are counted likewise. A percentage is null where the mean size is within the margin. Agreement between methods doesn't show that they're right.", "quantities": [{"quantity": "adsorption energy, in eV", "methods_and_checks": ["Plane-wave PAW DFT, with one adsorbate in a periodic slab's cell. A learned potential proposed the poses, r²SCAN+rVV10 relaxed the best, and the other functionals took its lowest structure, which they relaxed again on metals and left as it was elsewhere, so another form may be lower in them. Each value is for the lowest structure found in which the adsorbate stays whole, counted from the clean slab and the free adsorbate, and is negative for binding. A member that reacted in every start, or in effect in its lowest structure, is missing. Reactions weren't searched for and no barrier was calculated, so a member with no remark on a lower product may be only metastable too. Members can also differ in their cell, as each one's coverage shows, and unlike surfaces in their slab's thickness and in how fully they're ended."], "members": [{"member": "Mo(110), with half a layer of O in threefold hollows (2×1)", "note": "0.9 per nm²; no bond to the surface; the search also met a lower product of a reaction, at -1.93 eV in r²SCAN+rVV10; its class is unchecked against measurements", "r²SCAN+rVV10": -0.57, "rev-vdW-DF2": -0.46, "vdW-DF2": -0.43}, {"member": "Ru(0001), with a quarter layer of O in hcp hollows (2×2)", "note": "1.0 per nm²; Cl bonded to the surface's Ru at 2.56 Å; the search also met a lower product of a reaction, at -2.71 eV in r²SCAN+rVV10; its class is unchecked against measurements", "r²SCAN+rVV10": -0.83, "rev-vdW-DF2": -0.69, "vdW-DF2": -0.47}, {"member": "W(110), with half a layer of O in threefold hollows (2×1)", "note": "0.9 per nm²; no bond to the surface; the search also met a lower product of a reaction, at -1.72 eV in r²SCAN+rVV10; its class is unchecked against measurements", "r²SCAN+rVV10": -0.52, "rev-vdW-DF2": -0.42, "vdW-DF2": -0.41}, {"member": "Ir(111), with a quarter layer of O in fcc hollows (2×2)", "note": "1.0 per nm²; Cl bonded to the surface's Ir at 2.54 Å; the search also met a lower product of a reaction, at -3.30 eV in r²SCAN+rVV10; its class is unchecked against measurements", "r²SCAN+rVV10": -0.73, "rev-vdW-DF2": -0.58, "vdW-DF2": -0.4}, {"member": "Pt(111), with a quarter layer of O in fcc hollows (2×2)", "note": "0.9 per nm²; H bonded to the surface's Pt at 1.80 Å; the search also met a lower product of a reaction, at -3.93 eV in r²SCAN+rVV10; its class is unchecked against measurements", "r²SCAN+rVV10": -0.73, "rev-vdW-DF2": -0.59, "vdW-DF2": -0.42}], "agreement": {"margin": 0.05, "all methods": {"on_each_member's_sign": {"agree": 5, "disagree": 0}, "on_each_pair's_order": {"agree": 2, "disagree": 0, "too_close_to_tell": 8}}, "rev-vdW-DF2 against r²SCAN+rVV10": {"on_each_member's_sign": {"agree": 5, "disagree": 0}, "on_each_pair's_order": {"agree": 8, "disagree": 0, "too_close_to_tell": 2}, "mean_difference": 0.128, "mean_absolute_difference_as_percent_of_the_mean_size": 18.9, "mean_absolute_difference_in_changes_between_members_as_percent_of_their_mean_size": 16.7}, "vdW-DF2 against r²SCAN+rVV10": {"on_each_member's_sign": {"agree": 5, "disagree": 0}, "on_each_pair's_order": {"agree": 2, "disagree": 0, "too_close_to_tell": 8}, "mean_difference": 0.25, "mean_absolute_difference_as_percent_of_the_mean_size": 37.0, "mean_absolute_difference_in_changes_between_members_as_percent_of_their_mean_size": 88.5}}}]}